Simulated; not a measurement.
{"reaction": "SiHCl3 + CH3OH → SiCl3OCH3 + H2", "what": "Protolysis in the gas: the CH3O of CH3OH takes the place of H on Si, and that leaves with its H.", "about": "One reaction of two uncharged molecules in the gas. The first is a precursor for atomic layer or chemical vapour deposition, a fragment of one or the product of its earlier exchanges, and the other a co-reactant, etchant, by-product or radical that it may meet. Such reactions run where doses overlap, and are only analogues of those on a surface. The reaction was listed by rule, so the same pair may react faster in another way, and its molecules may never have been made. Each is taken as a monomer, though some, such as BH3 and many of Al's, dimerise. Formulas show which atoms are joined, and no multiple bonds.", "method": {"program": "PySCF 2.15.1, in Gaussian basis sets with density fitting. Elements beyond Kr have scalar-relativistic core potentials, and lighter ones no relativity.", "search": "The learned potential OrbMol-v2 searched each molecule's shapes, conformers and spins. It sought the path from random guesses with the bonds half made, and by drawing the free molecules together, and followed each saddle down on both sides. Isomers of one complex are taken to interconvert freely.", "structures": "The lowest few forms of each molecule and the lowest path's saddles were relaxed in ωB97X-D3(BJ), in def2-TZVP with def2-SVP on C and H. So were that path's intermediates, and the reactants' complex and the deepest one where the potential binds them by over 34 kJ/mol, in one whole spin. That functional also gave the harmonic vibrations (by finite differences), the dipoles, the Mayer bond orders and the Hirshfeld charges, whose free atoms are spherical, spin-restricted Hartree–Fock ones.", "energies": "Single points on those structures in def2-TZVPD, with no counterpoise correction. ωB97M-V is the main method, and each molecule has the spin that is lowest in it. Open shells are unrestricted, and so is a singlet saddle, pair's complex or molecule with a partly filled d shell, where ωB97X-D3(BJ) finds that lower. Those states were tested for stability only in that functional, from which the others start. The d⁰ molecules of Cr, Ru and Os were tested too, unless a doubt says otherwise, but are taken as open shells only where all four functionals prefer that by 8 kJ/mol or more, since exact exchange favours it. Other singlet molecules are restricted and untested. r²SCAN has no exact exchange, and usually puts barriers too low. Spin–orbit coupling is left out, but for the levels of free O, OH and halogen atoms, which are from separate first-order PBE0 runs in our DFT code.", "CCSD(T)": "On restricted Hartree–Fock orbitals with a frozen core, in def2-TZVPP, plus MP2's change on going to def2-QZVPP. It isn't extrapolated to a complete basis. Transition metals' outer s and p shells, and the d shells of Ga to Br and In to I, are correlated in these valence bases with no counterpoise correction, which overbinds their saddles and complexes (by up to 26 kJ/mol, or 39%, in a few tests in MP2).", "thermal_terms": "Ideal gases at 1 bar, of rigid rotors with unscaled harmonic vibrations, each in one conformer. The entropy of modes under about 100 cm⁻¹ is damped by Grimme's formula. All the methods share these terms.", "rates": "Transition-state theory from the free reactants over each saddle, with Eckart's tunnelling. That is in series with their meeting, as hard spheres 5 Å across, and with the products' parting, by detailed balance with such a meeting (or for a single product, with its falling apart at kT/h). They're forward rates, in the limit of high pressure, with any complex in a steady state. An error of 10 kJ/mol changes one eightfold at 300 °C. The shared entropies' error can be tenfold too, and isn't in the spread."}, "known_errors": ["Against measurements on small molecules, ωB97M-V missed three of our five marks. Its reaction enthalpies are off by 7 kJ/mol on average (8%) in 27 cases with no transition metal, which passed, and by 20 (24%) in 14 with one, which missed. Its 16 rates of abstraction are off threefold on average, which passed. Its 12 other rates are off twentyfold, and their changes between like cases by 106%, which missed. The worst are its only two of transition metals: Ti(NMe2)4 with NH3 is ten million times too slow, for no known reason, and Fe(CO)4 with H2, which changes spin, 20,000 times too fast. Its 20 activation energies are off by 7 kJ/mol (42%), which missed. In that order CCSD(T), which lacks that Ti case, is off by 6%, 16%, elevenfold, eightfold and 21%. Four more cases have no calculated rate. Nearly all the rates are of silanes and germanes, and none is of Mo, W, Ru, Rh or Ir, nor of an exchange between centres, a silylation, an addition to an oxo or a transfer of O.", "In 47 random cases with a rate, most of them small, a separate search from other random starts gave one over ten times higher in 1 (2%), by 300,000 times, and over ten times lower in 2.", "DFT refines only the potential's lowest saddle for a stage, unless that fails. "], "molecules": {"SiHCl3": {"spin": "singlet", "reacting_bonds": ["Si–H 1.47 Å, order 0.94"], "charges_e": ["Si +0.35"], "dipole_D": 0.83, "symmetry_number": 3}, "CH3OH": {"spin": "singlet", "reacting_bonds": ["H–O 0.96 Å, order 0.98"], "dipole_D": 1.78, "symmetry_number": 1}, "SiCl3OCH3": {"spin": "singlet", "reacting_bonds": ["Si–O 1.61 Å, order 1.29"], "charges_e": ["Si +0.40"], "dipole_D": 2.01, "symmetry_number": 1}, "H2": {"spin": "singlet", "reacting_bonds": ["H–H 0.76 Å, order 1.00"], "dipole_D": 0.0, "symmetry_number": 2}}, "reaction_enthalpy_at_298_K_kJ_mol": {"ωB97M-V": -106.6, "PW6B95-D3(BJ)": -104.0, "PBE0-D3(BJ)": -97.7, "r²SCAN-D4": -110.8, "CCSD(T)": -106.3, "range": "13.1 kJ/mol, 12% of their mean size", "signs": "agree"}, "of_which_zero_point_kJ_mol": -18.2, "reaction_entropy_at_298_K_J_mol_K": -38.5, "ωB97M-V_reaction_free_energy_at_1_bar_kJ_mol": {"100 °C": -91.9, "200 °C": -87.9, "300 °C": -84.2, "400 °C": -80.7}, "paths": [{"whole_spin": "singlet", "tries": 192, "path": "The lowest found. A lower one may exist.", "stages": [{"saddle_between": "the reactants' complex and the products' complex, by descents in DFT", "imaginary_mode_cm-1": "1343i", "enthalpy_over_the_free_reactants_at_298_K_kJ_mol": {"ωB97M-V": 114.3, "PW6B95-D3(BJ)": 114.3, "PBE0-D3(BJ)": 107.1, "r²SCAN-D4": 100.6, "CCSD(T)": 122.8, "range": "22.2 kJ/mol, 20% of their mean size", "signs": "agree"}, "of_which_zero_point_kJ_mol": -5.4, "entropy_at_298_K_J_mol_K": -157.6, "parting": ["Si–H 1.69 Å, order 0.57", "H–O 1.15 Å, order 0.47"], "forming": ["Si–O 1.78 Å, order 0.80", "H–H 1.11 Å, order 0.37"], "other_bonds_between_the_two": ["Si–H 1.86 Å, order 0.19"], "charge_on_the_first_reactants_atoms_e": -0.17, "structure_Å": "Cl 0.00 0.00 0.00; Si 1.65 1.10 0.50; H 2.47 0.44 -0.82; Cl 0.79 2.38 1.92; Cl 3.05 0.23 1.71; C 1.23 3.57 -1.02; H 1.14 4.23 -0.16; H 1.76 4.07 -1.84; H 0.23 3.24 -1.35; O 2.02 2.43 -0.63; H 2.35 1.48 -1.19"}]}], "rates": {"°C": [100, 200, 300, 400], "log10_rate_constant_cm3_per_molecule_and_s": {"ωB97M-V": [-30.1, -26.9, -24.7, -23.1], "PW6B95-D3(BJ)": [-30.1, -26.9, -24.7, -23.1], "PBE0-D3(BJ)": [-29.1, -26.1, -24.0, -22.6], "r²SCAN-D4": [-28.2, -25.4, -23.5, -22.1], "CCSD(T)": [-31.3, -27.8, -25.5, -23.8], "range": [3.1, 2.4, 2.0, 1.7]}, "ωB97M-V_log10_chance_per_collision": [-20.7, -17.6, -15.4, -13.9], "ωB97M-V_limited_at_300_°C_by": "a saddle", "ωB97M-V_tunnelling_factor_at_the_highest_saddle": [4.2, 2.2, 1.7, 1.5]}, "run_times": ["search over shapes, conformers and spins, with the learned potential OrbMol-v2, 4 runs (2 to 9 atoms): 12 to 16 s each on 4 vCPUs (AMD EPYC, Intel Xeon).", "ωB97X-D3(BJ) relaxations and vibrations, and single points in four functionals, in PySCF, 2 runs (5 to 9 atoms): 83 to 214 s each on 8 vCPUs (AMD EPYC, Intel Xeon).", "ωB97X-D3(BJ) relaxations and vibrations, and single points in four functionals, in PySCF, 2 runs (2 to 6 atoms): 8 to 31 s each on 4 vCPUs (AMD EPYC).", "search for a reaction's path, with the learned potential OrbMol-v2, 2 runs (11 atoms): 219 to 238 s each on 16 vCPUs (AMD EPYC, Intel Xeon).", "ωB97X-D3(BJ) saddle search and vibrations, and single points in four functionals, in PySCF (11 atoms): 810 s on 8 vCPUs (AMD EPYC).", "CCSD(T) in a triple-zeta basis, and MP2 in that and a quadruple-zeta one, in PySCF (11 atoms): 496 s on 16 vCPUs (AMD EPYC).", "CCSD(T) in a triple-zeta basis, and MP2 in that and a quadruple-zeta one, in PySCF, 3 runs (2 to 6 atoms): 4 to 143 s each on 4 vCPUs (AMD EPYC).", "CCSD(T) in a triple-zeta basis, and MP2 in that and a quadruple-zeta one, in PySCF (9 atoms): 734 s on 8 vCPUs (Intel Xeon)."]}